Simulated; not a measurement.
{"material": "amorphous Al₄₅La₄₄Si₁₁ oxide", "family": "silicate, aluminate and oxynitride glasses", "design": {"Al": 45, "Mg": 0, "Sr": 0, "La": 44, "Y": 0, "Sc": 0, "Ta": 0, "Ti": 0, "nitrogen": 0}, "nominal_atomic_percent": {"Al": 17.61, "La": 17.22, "Si": 4.3, "O": 60.86}, "method": "One small cell of this glass, which a learned potential quenched from the melt. r²SCAN in the DFT code relaxed the atoms without spin, in a cell whose volume the potential had set, and HSE06 was run on the result. A gap lies between a cell's highest filled and lowest empty levels at Γ, so tail and defect states count. The formation energy is from the elements' crystals and O₂ and N₂ molecules, with no correction. The quench is many orders of magnitude faster than any real melt's, and the glass has no hydrogen or pores, so a deposited film may be denser or lighter. This composition may crystallise or unmix when it is really melted.", "check_against_measurements": "None of these values has been checked against measurements.", "atoms_in_the_cell": {"Al": 14, "La": 14, "O": 50, "Si": 4}, "shows_crystalline_order": false, "formation_energy_ev_per_atom": -3.392, "r2scan_gap_ev": 4.293, "hse06_gap_ev": 5.416, "relaxation": {"converged": true, "steps": 6, "energy_change_ev": -0.084, "largest_force_left_ev_per_angstrom": 0.055}, "structure_from_the_learned_potential": {"cubic_cell_side_angstrom": 10.563, "positions_angstrom": {"Al": [[4.292, 3.072, 3.799], [8.583, 1.523, 7.476], [6.535, 8.21, 4.317], [7.686, 2.831, 0.074], [2.17, 8.351, 3.703], [4.454, 9.723, 9.272], [2.373, 5.705, 10.481], [8.223, 5.448, 1.567], [9.364, 8.218, 2.679], [2.065, 0.553, 3.986], [8.138, 9.477, 6.441], [2.737, 1.743, 9.923], [0.376, 2.761, 5.88], [0.715, 6.329, 2.26]], "La": [[7.999, 10.203, 10.18], [8.654, 0.876, 3.413], [4.488, 6.229, 2.915], [5.757, 0.941, 6.103], [10.532, 3.742, 9.296], [1.513, 3.144, 2.346], [1.744, 0.067, 7.243], [6.054, 6.286, 9.654], [3.175, 4.016, 7.061], [4.278, 7.774, 6.654], [6.823, 4.76, 6.135], [4.979, 0.042, 2.147], [0.524, 6.628, 5.8], [1.097, 10.073, 0.919]], "O": [[4.171, 10.153, 7.525], [4.647, 7.991, 9.039], [9.045, 5.373, 5.376], [5.708, 10.194, 10.415], [1.123, 1.991, 0.05], [0.959, 4.358, 6.391], [9.426, 9.609, 1.615], [1.845, 7.378, 10.182], [6.478, 9.063, 5.888], [5.963, 6.604, 4.83], [7.371, 2.524, 6.684], [7.724, 10.519, 7.84], [8.7, 4.277, 0.312], [2.015, 9.683, 5.061], [5.286, 8.564, 3.143], [2.813, 7.15, 4.908], [3.023, 10.539, 10.027], [9.509, 6.701, 1.765], [7.964, 7.915, 9.394], [2.354, 7.068, 2.298], [0.35, 9.355, 9.194], [6.056, 3.555, 10.358], [8.156, 8.578, 3.832], [10.294, 2.065, 7.361], [8.257, 4.458, 3.029], [9.007, 8.002, 6.874], [10.341, 6.723, 8.621], [0.301, 5.12, 3.528], [4.938, 5.566, 7.458], [9.84, 2.957, 4.484], [7.703, 1.505, 1.24], [2.65, 9.764, 2.657], [2.794, 2.07, 8.225], [8.503, 2.068, 9.255], [8.932, 0.287, 5.695], [0.369, 7.906, 3.502], [3.486, 1.549, 3.433], [2.097, 4.767, 9.038], [1.807, 7.969, 7.504], [3.069, 4.301, 3.597], [1.114, 5.069, 0.992], [7.941, 5.745, 8.043], [4.029, 5.161, 0.518], [4.915, 3.142, 5.429], [6.651, 6.163, 1.314], [6.336, 0.775, 3.896], [1.696, 1.707, 5.416], [5.269, 3.632, 2.388], [3.72, 2.511, 0.604], [0.699, 1.001, 2.881]], "Si": [[4.81, 3.701, 0.822], [9.444, 4.505, 4.093], [8.763, 7.124, 8.247], [0.98, 7.872, 8.911]]}}, "structure_relaxed_by_dft": {"cubic_cell_side_angstrom": 10.563, "positions_angstrom": {"Al": [[4.3, 3.074, 3.795], [8.569, 1.533, 7.488], [6.52, 8.199, 4.313], [7.677, 2.837, 0.078], [2.179, 8.348, 3.713], [4.454, 9.706, 9.277], [2.381, 5.701, 10.48], [8.234, 5.455, 1.554], [9.364, 8.224, 2.693], [2.068, 0.543, 3.994], [8.127, 9.47, 6.425], [2.743, 1.747, 9.921], [0.376, 2.759, 5.899], [0.721, 6.332, 2.257]], "La": [[8.009, 10.225, 10.175], [8.658, 0.874, 3.386], [4.486, 6.234, 2.912], [5.784, 0.945, 6.076], [10.543, 3.762, 9.261], [1.506, 3.148, 2.388], [1.755, 0.061, 7.252], [6.063, 6.284, 9.655], [3.192, 4.009, 7.041], [4.286, 7.784, 6.655], [6.81, 4.763, 6.125], [4.967, 0.055, 2.129], [0.516, 6.635, 5.798], [1.1, 10.078, 0.933]], "O": [[4.175, 10.138, 7.534], [4.628, 7.97, 9.049], [9.038, 5.401, 5.347], [5.726, 10.174, 10.406], [1.119, 1.972, 0.043], [0.93, 4.349, 6.456], [9.412, 9.624, 1.631], [1.844, 7.372, 10.166], [6.46, 9.059, 5.884], [5.935, 6.591, 4.818], [7.371, 2.529, 6.683], [7.739, 10.518, 7.831], [8.704, 4.28, 0.292], [2.082, 9.679, 5.086], [5.251, 8.567, 3.157], [2.774, 7.112, 4.919], [3.045, 10.551, 10.053], [9.527, 6.706, 1.773], [7.963, 7.909, 9.399], [2.35, 7.084, 2.291], [0.333, 9.34, 9.201], [6.059, 3.586, 10.361], [8.135, 8.563, 3.826], [10.286, 2.032, 7.365], [8.304, 4.429, 2.996], [9.015, 8.012, 6.885], [10.329, 6.706, 8.638], [0.325, 5.133, 3.545], [4.946, 5.56, 7.447], [9.867, 2.968, 4.491], [7.673, 1.501, 1.225], [2.639, 9.767, 2.671], [2.812, 2.062, 8.217], [8.489, 2.076, 9.257], [8.889, 0.281, 5.65], [0.369, 7.927, 3.524], [3.469, 1.569, 3.419], [2.118, 4.747, 9.05], [1.781, 7.96, 7.505], [3.073, 4.3, 3.629], [1.116, 5.069, 0.987], [7.938, 5.749, 8.026], [4.038, 5.179, 0.522], [4.939, 3.162, 5.419], [6.665, 6.177, 1.337], [6.339, 0.76, 3.871], [1.696, 1.716, 5.424], [5.266, 3.622, 2.378], [3.716, 2.538, 0.588], [0.697, 0.988, 2.892]], "Si": [[4.809, 3.711, 0.82], [9.465, 4.509, 4.085], [8.76, 7.124, 8.25], [0.961, 7.864, 8.913]]}}, "run_times": ["a learned potential's quench at 7 K/ps in LAMMPS, 4 melts to a run, 4 runs (399 to 401 atoms): 2,563 to 3,088 s each on 4 vCPUs (AMD EPYC).", "a learned potential's quench of 6 small cells in LAMMPS (79 atoms): 198 s on 4 vCPUs (AMD EPYC).", "r²SCAN relaxation, 6 runs (79 to 82 atoms): 49 to 69 s each on 16 vCPUs (Intel Xeon).", "r²SCAN single point, 6 runs (79 to 82 atoms): 9 to 24 s each on 16 vCPUs (Intel Xeon).", "HSE06 single point, 6 runs (79 to 82 atoms): 21 to 37 s each on 16 vCPUs (Intel Xeon)."]}